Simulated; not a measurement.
{"series": "Adsorption of Si(OEt)4 on monoclinic HfO₂(001)", "what_changes": "how the surface is ended", "about": "These values are gathered from the members' own records, and the series may have further members that aren't given here. A pair of members is compared in the methods that have both. The methods disagree on it if two put it in opposite orders, each by more than any stated margin, and it's otherwise too close to tell if one is within that margin. Signs are counted likewise. A percentage is null where the mean size is within the margin. Agreement between methods doesn't show that they're right.", "quantities": [{"quantity": "adsorption energy, in eV", "methods_and_checks": ["Plane-wave PAW DFT, with one adsorbate in a periodic slab's cell. A learned potential proposed the poses, r²SCAN+rVV10 relaxed the best, and the other functionals took its lowest structure, which they relaxed again on metals and left as it was elsewhere, so another form may be lower in them. Each value is for the lowest structure found in which the adsorbate stays whole, counted from the clean slab and the free adsorbate, and is negative for binding. A member that reacted in every start, or in effect in its lowest structure, is missing. Reactions weren't searched for and no barrier was calculated, so a member with no remark on a lower product may be only metastable too. Members can also differ in their cell, as each one's coverage shows, and unlike surfaces in their slab's thickness and in how fully they're ended."], "members": [{"member": "bare monoclinic HfO₂(001)", "note": "0.9 per nm²; O bonded to the surface's Hf at 2.15 Å, with 1 Si–O bond much stretched; counted from a metastable form of the clean slab; the search also met a lower product of a reaction, at -4.44 eV in r²SCAN+rVV10; its class is unchecked against measurements; its own record has a doubt", "r²SCAN+rVV10": -3.65, "rev-vdW-DF2": -3.02, "RPBE-D3": -2.66, "HSE06-D3": -3.73, "ωB97M-V": -3.86}, {"member": "fluorinated monoclinic HfO₂(001), with 7.6 bridging F per nm²", "note": "0.9 per nm²; O bonded to the surface's Hf at 2.16 Å; counted from a metastable form of the clean slab; the search also met a lower product of a reaction, at -2.56 eV in r²SCAN+rVV10; its class is unchecked against measurements", "r²SCAN+rVV10": -2.06, "rev-vdW-DF2": -1.55, "RPBE-D3": -1.26, "HSE06-D3": -2.08, "ωB97M-V": -2.18}, {"member": "aminated monoclinic HfO₂(001), with 3.8 bridging NH₂ and 3.8 bridging OH per nm²", "note": "0.9 per nm²; O bonded to the surface's Hf at 2.26 Å, hydrogen-bonded; counted from a metastable form of the clean slab; its class is unchecked against measurements", "r²SCAN+rVV10": -1.46, "rev-vdW-DF2": -1.06, "RPBE-D3": -1.03, "HSE06-D3": -1.58, "ωB97M-V": -1.63}, {"member": "hydroxylated monoclinic HfO₂(001), with 7.6 bridging OH per nm²", "note": "0.9 per nm²; O bonded to the surface's Hf at 2.21 Å, hydrogen-bonded; its class is unchecked against measurements", "r²SCAN+rVV10": -1.83, "rev-vdW-DF2": -1.46, "RPBE-D3": -1.28, "HSE06-D3": -1.94, "ωB97M-V": -1.94}], "agreement": {"margin": 0.05, "all methods": {"on_each_member's_sign": {"agree": 4, "disagree": 0}, "on_each_pair's_order": {"agree": 5, "disagree": 0, "too_close_to_tell": 1}}, "rev-vdW-DF2 against r²SCAN+rVV10": {"on_each_member's_sign": {"agree": 4, "disagree": 0}, "on_each_pair's_order": {"agree": 6, "disagree": 0}, "mean_difference": 0.477, "mean_absolute_difference_as_percent_of_the_mean_size": 21.2, "mean_absolute_difference_in_changes_between_members_as_percent_of_their_mean_size": 13.1}, "RPBE-D3 against r²SCAN+rVV10": {"on_each_member's_sign": {"agree": 4, "disagree": 0}, "on_each_pair's_order": {"agree": 5, "disagree": 0, "too_close_to_tell": 1}, "mean_difference": 0.692, "mean_absolute_difference_as_percent_of_the_mean_size": 30.8, "mean_absolute_difference_in_changes_between_members_as_percent_of_their_mean_size": 28.4}, "HSE06-D3 against r²SCAN+rVV10": {"on_each_member's_sign": {"agree": 4, "disagree": 0}, "on_each_pair's_order": {"agree": 6, "disagree": 0}, "mean_difference": -0.0825, "mean_absolute_difference_as_percent_of_the_mean_size": 3.7, "mean_absolute_difference_in_changes_between_members_as_percent_of_their_mean_size": 4.9}, "ωB97M-V against r²SCAN+rVV10": {"on_each_member's_sign": {"agree": 4, "disagree": 0}, "on_each_pair's_order": {"agree": 6, "disagree": 0}, "mean_difference": -0.152, "mean_absolute_difference_as_percent_of_the_mean_size": 6.8, "mean_absolute_difference_in_changes_between_members_as_percent_of_their_mean_size": 5.1}}}]}